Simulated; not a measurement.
{"material": "amorphous Al₄₂Sr₄₂Si₁₆ oxide", "family": "silicate, aluminate and oxynitride glasses", "design": {"Al": 42, "Mg": 0, "Sr": 42, "La": 0, "Y": 0, "Sc": 0, "Ta": 0, "Ti": 0, "nitrogen": 0}, "nominal_atomic_percent": {"Al": 17.72, "Sr": 17.72, "Si": 6.75, "O": 57.81}, "method": "One small cell of this glass, which a learned potential quenched from the melt. r²SCAN in the DFT code relaxed the atoms without spin, in a cell whose volume the potential had set, and HSE06 was run on the result. A gap lies between a cell's highest filled and lowest empty levels at Γ, so tail and defect states count. The formation energy is from the elements' crystals and O₂ and N₂ molecules, with no correction. The quench is many orders of magnitude faster than any real melt's, and the glass has no hydrogen or pores, so a deposited film may be denser or lighter. This composition may crystallise or unmix when it is really melted.", "check_against_measurements": "None of these values has been checked against measurements.", "atoms_in_the_cell": {"Al": 14, "O": 47, "Si": 6, "Sr": 14}, "shows_crystalline_order": false, "formation_energy_ev_per_atom": -3.185, "r2scan_gap_ev": 4.077, "hse06_gap_ev": 5.129, "relaxation": {"converged": true, "steps": 5, "energy_change_ev": -0.073, "largest_force_left_ev_per_angstrom": 0.052}, "structure_from_the_learned_potential": {"cubic_cell_side_angstrom": 10.624, "positions_angstrom": {"Al": [[4.218, 9.669, 5.131], [8.387, 0.13, 9.11], [3.605, 6.895, 6.368], [0.23, 9.45, 8.145], [8.413, 1.293, 2.617], [3.37, 6.259, 1.626], [8.764, 7.881, 9.75], [1.325, 6.87, 4.071], [8.047, 2.871, 5.278], [5.357, 4.208, 6.86], [8.667, 3.005, 10.373], [1.582, 4.023, 3.358], [8.752, 10.453, 6.139], [3.058, 8.195, 9.447]], "O": [[8.671, 4.891, 7.999], [1.62, 1.864, 6.866], [4.698, 8.09, 5.652], [7.904, 9.782, 4.73], [3.631, 7.971, 2.451], [9.955, 0.494, 2.825], [7.653, 4.482, 10.374], [4.584, 5.483, 5.978], [2.739, 9.872, 4.203], [10.39, 9.802, 6.436], [2.38, 10.229, 1.61], [4.574, 2.56, 2.147], [10.507, 4.347, 2.985], [7.827, 9.372, 10.072], [7.975, 5.429, 3.312], [6.855, 8.237, 2.946], [7.459, 2.266, 3.752], [1.104, 8.273, 3.045], [10.028, 7.936, 8.547], [2.996, 4.503, 0.853], [3.648, 7.155, 8.102], [9.241, 4.2, 5.294], [9.04, 1.556, 5.9], [4.489, 9.197, 9.868], [1.949, 2.674, 2.303], [8.055, 1.829, 9.255], [5.326, 10.277, 3.868], [10.38, 3.333, 10.182], [8.474, 2.392, 1.317], [2.21, 3.436, 4.897], [7.328, 6.875, 9.182], [7.25, 0.004, 2.226], [10.177, 0.145, 9.123], [5.916, 4.782, 8.413], [2.173, 5.689, 3.002], [10.216, 6.497, 4.356], [3.87, 3.187, 7.094], [5.083, 5.875, 1.796], [1.902, 9.301, 8.683], [7.775, 10.223, 7.539], [2.024, 6.928, 5.638], [9.301, 7.24, 0.641], [4.458, 0.133, 6.436], [6.496, 3.32, 5.95], [2.69, 6.928, 0.05], [1.535, 4.442, 7.424], [3.166, 1.993, 10.593]], "Si": [[2.295, 3.312, 6.542], [3.235, 2.945, 1.291], [7.419, 5.234, 8.93], [2.489, 9.108, 2.739], [6.812, 9.73, 3.521], [9.403, 5.105, 3.942]], "Sr": [[9.37, 8.616, 2.583], [10.441, 6.188, 6.9], [0.224, 5.436, 0.604], [4.897, 1.997, 4.646], [6.63, 3.943, 1.905], [5.86, 8.846, 7.839], [3.411, 4.937, 9.138], [5.806, 6.446, 4.052], [0.605, 1.145, 0.745], [4.693, 0.218, 1.123], [0.817, 0.752, 4.761], [6.133, 7.732, 0.674], [10.108, 2.697, 7.832], [3.225, 0.77, 8.348]]}}, "structure_relaxed_by_dft": {"cubic_cell_side_angstrom": 10.624, "positions_angstrom": {"Al": [[4.204, 9.672, 5.126], [8.397, 0.13, 9.102], [3.598, 6.898, 6.358], [0.228, 9.451, 8.137], [8.413, 1.299, 2.627], [3.382, 6.26, 1.612], [8.781, 7.879, 9.765], [1.318, 6.875, 4.059], [8.052, 2.852, 5.299], [5.36, 4.227, 6.857], [8.648, 2.994, 10.369], [1.567, 4.015, 3.354], [8.738, 10.442, 6.15], [3.066, 8.217, 9.438]], "O": [[8.667, 4.903, 7.996], [1.618, 1.886, 6.867], [4.693, 8.098, 5.64], [7.888, 9.792, 4.732], [3.612, 7.951, 2.474], [9.956, 0.5, 2.826], [7.643, 4.481, 10.375], [4.593, 5.497, 5.97], [2.734, 9.874, 4.192], [10.381, 9.79, 6.426], [2.372, 10.195, 1.589], [4.578, 2.572, 2.152], [10.475, 4.276, 3.001], [7.876, 9.377, 10.097], [7.975, 5.404, 3.346], [6.842, 8.249, 2.944], [7.456, 2.262, 3.77], [1.084, 8.284, 3.046], [10.025, 7.932, 8.542], [3.055, 4.505, 0.831], [3.645, 7.169, 8.091], [9.256, 4.177, 5.325], [9.042, 1.539, 5.921], [4.495, 9.22, 9.853], [1.949, 2.696, 2.269], [8.045, 1.827, 9.239], [5.316, 10.283, 3.863], [10.361, 3.323, 10.176], [8.458, 2.388, 1.318], [2.198, 3.476, 4.906], [7.331, 6.883, 9.197], [7.247, 0.013, 2.234], [10.188, 0.162, 9.104], [5.914, 4.803, 8.414], [2.122, 5.686, 2.954], [10.229, 6.454, 4.36], [3.877, 3.195, 7.076], [5.106, 5.892, 1.798], [1.907, 9.311, 8.663], [7.774, 10.18, 7.55], [2.021, 6.935, 5.621], [9.303, 7.208, 0.646], [4.432, 0.149, 6.419], [6.503, 3.334, 5.959], [2.723, 6.937, 0.037], [1.558, 4.465, 7.425], [3.192, 1.981, 10.597]], "Si": [[2.297, 3.326, 6.545], [3.251, 2.951, 1.28], [7.423, 5.243, 8.937], [2.478, 9.097, 2.739], [6.808, 9.746, 3.521], [9.403, 5.066, 3.966]], "Sr": [[9.358, 8.608, 2.568], [10.449, 6.197, 6.896], [0.222, 5.403, 0.649], [4.941, 1.98, 4.68], [6.644, 3.948, 1.919], [5.878, 8.8, 7.825], [3.419, 4.962, 9.137], [5.793, 6.474, 4.049], [0.582, 1.149, 0.74], [4.682, 0.225, 1.136], [0.793, 0.728, 4.781], [6.152, 7.737, 0.672], [10.102, 2.722, 7.832], [3.227, 0.769, 8.344]]}}, "run_times": ["a learned potential's quench at 7 K/ps in LAMMPS, 4 melts to a run, 4 runs (398 to 403 atoms): 3,071 to 3,199 s each on 4 vCPUs (AMD EPYC).", "a learned potential's quench of 6 small cells in LAMMPS (78 atoms): 181 s on 4 vCPUs (AMD EPYC).", "r²SCAN relaxation, 6 runs (78 to 81 atoms): 55 to 85 s each on 16 vCPUs (AMD EPYC, Intel Xeon).", "r²SCAN single point, 6 runs (78 to 81 atoms): 13 to 18 s each on 16 vCPUs (AMD EPYC, Intel Xeon).", "HSE06 single point, 6 runs (78 to 81 atoms): 30 to 51 s each on 16 vCPUs (AMD EPYC, Intel Xeon)."]}